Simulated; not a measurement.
{"series": "Single impacts of Ar at 50 eV on Mo(110), along the normal, aimed at a point 0.1 Å from the middle of the widest gap between the top atoms", "what_changes": "the surface's ending or coverage, and with it the atoms at the aim", "about": "These values are gathered from the members' own records, and the series may have further members that aren't given here. A pair of members is compared in the methods that have both. The methods disagree on it if two put it in opposite orders, each by more than any stated margin, and it's otherwise too close to tell if one is within that margin. Signs are counted likewise. A percentage is null where the mean size is within the margin. Agreement between methods doesn't show that they're right.", "quantities": [{"quantity": "the share of its energy that the projectile takes away, in %", "methods_and_checks": [{"for": ["Mo(110), with half a layer of O in threefold hollows (2×1)"], "about": "Each value is from one trajectory of a neutral atom into a slab at rest, by Born–Oppenheimer dynamics in VASP in the functional that is named. It hasn't been checked against measurements. The periodic cells are small, which can change what leaves and the damage. Such cells were tested against much larger ones with Ar, on a learned potential. Where either cell lost an atom off its top, both lost as many in about 70%. The counts of broken bonds differed by 28% of their mean. Bonds are judged by distance."}, {"for": ["bare Mo(110)"], "about": "Each value is from one trajectory of a neutral atom into a slab at rest, by Born–Oppenheimer dynamics in VASP in the functional that is named. In r²SCAN this method passed our check against measured scattering and trapping of noble gases on Pt and W, which doesn't test damage or sputtering. The periodic cells are small, which can change what leaves and the damage. Such cells were tested against much larger ones with Ar, on a learned potential. Where either cell lost an atom off its top, both lost as many in about 70%. The counts of broken bonds differed by 28% of their mean. Bonds are judged by distance."}], "members": [{"member": "Mo(110), with half a layer of O in threefold hollows (2×1)", "note": "In r²SCAN: The Ar is reflected, and keeps 7.25 eV (14.5% of its energy). Nothing else leaves within 420 fs. No bond is left broken or new.", "r²SCAN": 14.5}, {"member": "bare Mo(110)", "note": "In r²SCAN: The Ar is reflected, and keeps 3.00 eV (6.0% of its energy). Nothing else leaves within 550 fs. Once relaxed, atoms of the slab that have moved by over 1 Å: 1 Mo (it began level with the host's top). The furthest move is 5.10 Å. Bonds between its remaining atoms that are broken: 9 Mo–Mo. New ones: 3 Mo–Mo (2.39 to 2.75 Å). Its own record lists a doubt.", "r²SCAN": 6.0}]}, {"quantity": "the projectile's greatest depth beneath the top layer of Mo atoms, in Å", "methods_and_checks": [{"for": ["Mo(110), with half a layer of O in threefold hollows (2×1)"], "about": "Each value is from one trajectory of a neutral atom into a slab at rest, by Born–Oppenheimer dynamics in VASP in the functional that is named. It hasn't been checked against measurements. That layer's height is the one above which the slab at rest has about one such atom per 30 Å²."}, {"for": ["bare Mo(110)"], "about": "Each value is from one trajectory of a neutral atom into a slab at rest, by Born–Oppenheimer dynamics in VASP in the functional that is named. In r²SCAN this method passed our check against measured scattering and trapping of noble gases on Pt and W, which doesn't test damage or sputtering. That layer's height is the one above which the slab at rest has about one such atom per 30 Å²."}], "members": [{"member": "Mo(110), with half a layer of O in threefold hollows (2×1)", "note": "Its highest Mo, which is bonded to 10 Mo and 2 O, lies 0.0 Å above that layer, and its highest atom of any kind 1.1 Å.", "r²SCAN": 0.98}, {"member": "bare Mo(110)", "note": "Its highest Mo, which is bonded to 10 Mo, lies 0.0 Å above that layer, and its highest atom of any kind 0.0 Å. Its own record lists a doubt.", "r²SCAN": 0.93}]}, {"quantity": "the greatest kinetic energy of any of the slab's atoms, in eV", "methods_and_checks": [{"for": ["Mo(110), with half a layer of O in threefold hollows (2×1)"], "about": "Each value is from one trajectory of a neutral atom into a slab at rest, by Born–Oppenheimer dynamics in VASP in the functional that is named. It hasn't been checked against measurements."}, {"for": ["bare Mo(110)"], "about": "Each value is from one trajectory of a neutral atom into a slab at rest, by Born–Oppenheimer dynamics in VASP in the functional that is named. In r²SCAN this method passed our check against measured scattering and trapping of noble gases on Pt and W, which doesn't test damage or sputtering."}], "members": [{"member": "Mo(110), with half a layer of O in threefold hollows (2×1)", "r²SCAN": 18.74}, {"member": "bare Mo(110)", "note": "Its own record lists a doubt.", "r²SCAN": 19.11}]}, {"quantity": "the potential energy at the step with the greatest force on the projectile, in eV", "methods_and_checks": ["Single points in VASP on structures from one r²SCAN trajectory for each member, counted from the slab at rest and the projectile far away. All the methods share those structures, and what an impact leaves is partly chance, so their agreement doesn't make a jump between members a trend. No such energy has been checked against a measurement."], "members": [{"member": "Mo(110), with half a layer of O in threefold hollows (2×1)", "r²SCAN": 29.67, "r²SCAN+rVV10": 29.42, "PBEsol": 27.93, "RPBE": 30.53}, {"member": "bare Mo(110)", "note": "Its own record lists a doubt.", "r²SCAN": 28.39, "r²SCAN+rVV10": 28.13, "PBEsol": 26.75, "RPBE": 29.39}], "agreement": {"margin": 0.2, "all methods": {"on_each_member's_sign": {"agree": 2, "disagree": 0}, "on_each_pair's_order": {"agree": 1, "disagree": 0}}, "r²SCAN+rVV10 against r²SCAN": {"on_each_member's_sign": {"agree": 2, "disagree": 0}, "on_each_pair's_order": {"agree": 1, "disagree": 0}, "mean_difference": -0.255, "mean_absolute_difference_as_percent_of_the_mean_size": 0.9, "mean_absolute_difference_in_changes_between_members_as_percent_of_their_mean_size": 0.8}, "PBEsol against r²SCAN": {"on_each_member's_sign": {"agree": 2, "disagree": 0}, "on_each_pair's_order": {"agree": 1, "disagree": 0}, "mean_difference": -1.69, "mean_absolute_difference_as_percent_of_the_mean_size": 5.8, "mean_absolute_difference_in_changes_between_members_as_percent_of_their_mean_size": 7.8}, "RPBE against r²SCAN": {"on_each_member's_sign": {"agree": 2, "disagree": 0}, "on_each_pair's_order": {"agree": 1, "disagree": 0}, "mean_difference": 0.93, "mean_absolute_difference_as_percent_of_the_mean_size": 3.2, "mean_absolute_difference_in_changes_between_members_as_percent_of_their_mean_size": 10.9}}}]}